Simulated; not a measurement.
{"material": "Pnma Ca₂Sn(001) on I4/mmm BaO₂(001)", "family": "junctions of semiconductors and insulators", "design": {"substrate": "BaO2", "film": "Ca2Sn", "fit": 1}, "method": "One abrupt interface between two stoichiometric slabs in vacuum, at 0 K, with the film strained to the substrate. Indices are on the axes of each space group's standard setting. Each crystal was relaxed beforehand in r²SCAN+rVV10 in VASP. The learned potential PET-MAD ranked its faces and endings, and with D3 chose the arrangement, and but for magnetic metals and some other magnets set the film's thinning and inner displacements and each slab's far face, which DFT holds as they are. r²SCAN+rVV10 in our DFT code (PAW, 480 eV, dipole correction) relaxed up to 6 Å on each side of the interface, and the same atoms of each slab alone, for up to three pairs of endings. The values are those of the pair with the highest work of separation less the cost of its two cuts, which is the potential's less what the bare slabs gain in DFT. Band edges are those of the unstrained bulk crystals in HSE06, plus any spin–orbit shift from r²SCAN in VASP, lined up by the atoms' potentials in each slab's middle, and followed to the interface along any field there.", "check_against_measurements": {"summary": "The valence offsets were compared with published measurements on 103 pairs, whatever face was measured, and the conduction offsets on 40, many of them derived from measured gaps. They were 0.91 and 0.93 eV off (root mean square). Half of the valence offsets were within 0.38 eV, but 19 missed by over 1 eV, and the worst by 3.9 eV. Sorted afterwards, those with a face that is said to be made neutral by a partly filled plane, or with a warning of a field, did no better than predicting no change, and those with a gap of over 6 eV were about 1.2 eV off. The work and the dipole are unchecked. About a fifth of the library was added after this comparison: most of its magnets, ordered alloys and semimetals, every crystal of over 24 atoms, and those with Pr, Nd or a noble gas.", "properties": {"valence offset": {"bar": "missed, with a mean error in a change of 0.92 eV, against a bar of 0.35 and 1.76 for predicting no change", "least_change_taken_as_resolved": "0.95 eV"}, "conduction offset": {"bar": "missed, with a mean error in a change of 0.70 eV, against a bar of 0.35 and 1.42 for predicting no change", "least_change_taken_as_resolved": "0.95 eV"}}}, "known_limit": "Our DFT code often warns that a k-mesh, which is shifted off Γ, lacks the crystal's symmetry. For 107 bulk crystals with that warning, the HSE06 gaps were within 0.1 eV of VASP's. Its effect on the slabs is untested.", "warnings": ["Nothing tests how far the two crystals would react in time, or whether this interface could be grown. Other faces, endings or oxygen contents can give very different values."], "caution": "Some of these results are doubtful; see the notes after them.", "substrate": {"formula": "BaO2", "space_group": "I4/mmm", "lattice_lengths_A": [3.79, 3.79, 6.813], "face": "(001)", "cells_in_the_ending": 1, "outer_planes_before_relaxing": "O, Ba at 0.7 Å, O at 1.5 Å", "on_the_relaxed_bare_face": "each element's outermost atom lies at a depth of 0.0 Å for O and 0.8 Å for Ba", "hse06_gap_eV": 3.86, "r2scan_rvv10_gap_without_spin_orbit_coupling_eV": 2.68, "spin_orbit_coupling_included": true, "bare_ionisation_energy_eV": 5.54, "bare_electron_affinity_eV": 1.68}, "film": {"formula": "Ca2Sn", "space_group": "Pnma", "lattice_lengths_A": [7.907, 5.04, 9.531], "face": "(001)", "cells_in_the_ending": 1, "outer_planes_before_relaxing": "Ca, Sn at 0.7 Å, Ca at 1.1 Å, Ca at 2.4 Å", "on_the_relaxed_bare_face": "each element's outermost atom lies at a depth of 0.0 Å for Ca and 0.6 Å for Sn", "note": "The lattice lengths are the unstrained crystal's, and the bare levels the strained film's.", "hse06_gap_eV": 0.38, "r2scan_rvv10_gap_without_spin_orbit_coupling_eV": 0.31, "spin_orbit_coupling_included": true, "bare_ionisation_energy_eV": 2.7, "bare_electron_affinity_eV": 2.32}, "fit": "3 cells of Ca₂Sn(001) on 8 of BaO₂(001), with [100] along [100], in 114.9 Å² and 234 atoms; the film is strained by +0.3% and −4.1% in the plane and +1.2% along its normal", "values": {"valence_offset_eV": 2.77, "conduction_offset_eV": -0.71, "work_of_separation_J_per_m2": 2.16, "shortest_distance_across_A": 2.06, "interface_dipole_eV": -0.07, "alignment": "straddling (type I), with the lower conduction edge in Ca₂Sn and the higher valence edge in Ca₂Sn"}, "standard_errors": {}, "definitions": {"valence_offset_eV": "The film's valence edge less the substrate's.", "conduction_offset_eV": "The film's conduction edge less the substrate's.", "work_of_separation_J_per_m2": "The energy to part the interface into two relaxed slabs, with the film still strained.", "shortest_distance_across_A": "The shortest distance between an atom of the substrate and one of the film.", "interface_dipole_eV": "How far joining raises the film's levels against the substrate's, from where a common vacuum level puts them."}, "search": ["the learned potential PET-MAD, with D3's dispersion, relaxed 32 placings, and has a work of separation of 2.16 J/m² for this one", "BaO₂ ends, before relaxing and in one cell of its face, in O, Ba at 0.7 Å, O at 1.5 Å", "Ca₂Sn ends, before relaxing and in one cell of its face, in Ca, Sn at 0.7 Å, Ca at 1.1 Å, Ca at 2.4 Å"], "other_endings": [], "bonding": "shortest distance across 2.06 Å (Sn–O, the film's atom first); contacts within 1.17 times their covalent radii and 0.7 Å of both atoms' shortest: Sn–O 0.9 per nm² at 2.06 Å, Ca–O 13.1 per nm² at 2.13–2.45 Å, Sn–Ba 0.9 per nm² at 3.76 Å", "structure": {"cell_A": [[7.581, 0.0, 0.0], [0.0, 15.161, 0.0], [0.0, 0.0, 57.6]], "symbols": "O Ba O O Ba O O Ba O O Ba O O Ba O O Ba O O Ba O O Ba O O Ba O O Ba O O Ba O O Ba O O Ba O O Ba O O Ba O O Ba O O Ba O O Ba O O Ba O O Ba O O Ba O O Ba O O Ba O O Ba O O Ba O O Ba O O Ba O O Ba O O Ba O O Ba O O Ba O O Ba O O Ba O O Ba O O Ba O O Ba O O Ba O O Ba O O Ba O O Ba O O Ba O O Ba O O Ba O O Ba O O Ba O O Ba O O Ba O O Ba O Ca Sn Ca Ca Sn Ca Ca Sn Ca Ca Sn Ca Ca Sn Ca Ca Sn Ca Ca Sn Ca Ca Sn Ca Ca Sn Ca Ca Sn Ca Ca Sn Ca Ca Sn Ca Ca Sn Ca Ca Sn Ca Ca Sn Ca Ca Sn Ca Ca Sn Ca Ca Sn Ca Ca Sn Ca Ca Sn Ca Ca Sn Ca Ca Sn Ca Ca Sn Ca Ca Sn Ca Ca Sn Ca Ca Sn Ca Ca Sn Ca Ca Sn Ca Ca Sn Ca Ca Sn Ca", "substrate_atoms": 144, "positions_from_the_learned_potential_A": [[3.79, 3.78, 7.11], [1.89, 1.88, 7.86], [7.57, 15.15, 8.6], [1.89, 1.9, 10.5], [7.58, 15.16, 11.24], [1.9, 1.9, 11.98], [3.79, 3.79, 13.9], [1.9, 1.9, 14.64], [0.0, 0.0, 15.39], [1.9, 1.9, 17.3], [0.0, 0.0, 18.05], [1.9, 1.9, 18.79], [3.79, 3.79, 20.71], [1.89, 1.89, 21.54], [0.04, 0.03, 22.2], [1.79, 2.04, 24.44], [0.1, 0.03, 24.83], [3.86, 3.74, 27.28], [3.79, 7.57, 7.11], [1.89, 5.67, 7.86], [7.57, 3.78, 8.6], [1.89, 5.69, 10.5], [7.58, 3.78, 11.24], [1.9, 5.69, 11.98], [3.79, 7.58, 13.9], [1.9, 5.69, 14.64], [0.0, 3.79, 15.39], [1.9, 5.69, 17.3], [0.0, 3.79, 18.05], [1.9, 5.69, 18.79], [3.79, 7.58, 20.71], [1.89, 5.69, 21.26], [0.02, 3.84, 22.21], [2.1, 5.89, 25.81], [7.46, 3.66, 24.83], [2.87, 6.61, 26.91], [3.79, 11.36, 7.11], [1.89, 9.46, 7.86], [7.57, 7.57, 8.6], [1.89, 9.48, 10.5], [7.58, 7.57, 11.24], [1.9, 9.48, 11.98], [3.79, 11.37, 13.9], [1.9, 9.48, 14.64], [0.0, 7.58, 15.39], [1.9, 9.48, 17.3], [0.0, 7.58, 18.05], [1.9, 9.48, 18.79], [3.79, 11.37, 20.71], [1.88, 9.46, 21.53], [0.01, 7.51, 22.2], [1.89, 9.35, 24.2], [0.05, 7.77, 24.89], [3.02, 10.24, 27.2], [3.79, 15.15, 7.11], [1.89, 13.25, 7.86], [7.57, 11.36, 8.6], [1.89, 13.27, 10.5], [7.58, 11.36, 11.24], [1.9, 13.27, 11.98], [3.79, 15.16, 13.9], [1.9, 13.27, 14.64], [0.0, 11.37, 15.39], [1.9, 13.27, 17.3], [0.0, 11.37, 18.05], [1.9, 13.27, 18.79], [3.79, 15.16, 20.71], [1.9, 13.26, 21.35], [0.02, 11.38, 22.19], [1.89, 13.26, 24.31], [7.46, 11.5, 24.7], [1.84, 13.23, 25.79], [7.58, 3.78, 7.11], [5.68, 1.88, 7.86], [3.78, 15.15, 8.6], [5.68, 1.9, 10.5], [3.79, 15.16, 11.24], [5.69, 1.9, 11.98], [7.58, 3.79, 13.9], [5.69, 1.9, 14.64], [3.79, 0.0, 15.39], [5.69, 1.9, 17.3], [3.79, 0.0, 18.05], [5.69, 1.9, 18.79], [7.58, 3.79, 20.71], [5.68, 1.87, 21.38], [3.76, 0.0, 22.2], [5.65, 1.81, 24.14], [3.98, 14.87, 24.76], [5.62, 1.79, 25.62], [7.58, 7.57, 7.11], [5.68, 5.67, 7.86], [3.78, 3.78, 8.6], [5.68, 5.69, 10.5], [3.79, 3.78, 11.24], [5.69, 5.69, 11.98], [7.58, 7.58, 13.9], [5.69, 5.69, 14.64], [3.79, 3.79, 15.39], [5.69, 5.69, 17.3], [3.79, 3.79, 18.05], [5.69, 5.69, 18.79], [7.58, 7.58, 20.71], [5.7, 5.68, 21.42], [3.76, 3.85, 22.19], [5.77, 5.73, 24.14], [3.75, 3.66, 24.73], [5.78, 5.75, 25.61], [7.58, 11.36, 7.11], [5.68, 9.46, 7.86], [3.78, 7.57, 8.6], [5.68, 9.48, 10.5], [3.79, 7.57, 11.24], [5.69, 9.48, 11.98], [7.58, 11.37, 13.9], [5.69, 9.48, 14.64], [3.79, 7.58, 15.39], [5.69, 9.48, 17.3], [3.79, 7.58, 18.05], [5.69, 9.48, 18.79], [7.58, 11.37, 20.71], [5.69, 9.49, 21.37], [3.79, 7.51, 22.19], [5.7, 9.58, 24.1], [3.86, 7.72, 24.72], [5.75, 9.57, 25.59], [7.58, 15.15, 7.11], [5.68, 13.25, 7.86], [3.78, 11.36, 8.6], [5.68, 13.27, 10.5], [3.79, 11.36, 11.24], [5.69, 13.27, 11.98], [7.58, 15.16, 13.9], [5.69, 13.27, 14.64], [3.79, 11.37, 15.39], [5.69, 13.27, 17.3], [3.79, 11.37, 18.05], [5.69, 13.27, 18.79], [7.58, 15.16, 20.71], [5.7, 13.27, 21.52], [3.77, 11.38, 22.19], [5.81, 13.34, 24.17], [3.62, 11.25, 24.7], [4.7, 12.61, 27.2], [5.15, 3.04, 50.49], [3.54, 0.51, 49.81], [0.4, 0.5, 49.65], [2.69, 3.03, 48.19], [7.13, 3.03, 47.87], [5.15, 0.51, 47.03], [1.35, 0.51, 45.92], [3.35, 3.04, 45.1], [6.54, 3.03, 44.74], [4.04, 0.51, 43.37], [7.23, 0.51, 43.01], [1.67, 3.04, 42.22], [5.46, 3.04, 41.05], [3.44, 0.51, 40.27], [0.25, 0.51, 39.92], [2.75, 3.03, 38.54], [7.14, 3.03, 38.18], [5.12, 0.5, 37.4], [1.33, 0.51, 36.23], [3.35, 3.04, 35.45], [6.54, 3.03, 35.09], [4.04, 0.51, 33.72], [7.23, 0.51, 33.36], [1.54, 3.09, 32.12], [5.35, 3.02, 31.38], [3.54, 0.07, 30.34], [0.34, 0.3, 29.93], [2.07, 4.73, 27.88], [7.32, 3.11, 29.01], [4.77, 1.9, 27.8], [5.15, 8.09, 50.49], [3.54, 5.56, 49.81], [0.4, 5.55, 49.65], [2.69, 8.09, 48.19], [7.13, 8.08, 47.87], [5.15, 5.56, 47.03], [1.35, 5.56, 45.92], [3.35, 8.09, 45.1], [6.54, 8.09, 44.74], [4.04, 5.56, 43.37], [7.23, 5.56, 43.01], [1.67, 8.09, 42.22], [5.46, 8.09, 41.05], [3.44, 5.56, 40.27], [0.25, 5.56, 39.92], [2.75, 8.09, 38.54], [7.14, 8.09, 38.18], [5.12, 5.56, 37.4], [1.33, 5.56, 36.23], [3.35, 8.09, 35.45], [6.54, 8.09, 35.09], [4.04, 5.56, 33.72], [7.23, 5.56, 33.36], [1.64, 8.14, 32.42], [5.25, 8.22, 31.37], [3.31, 5.69, 30.72], [0.02, 5.77, 30.39], [2.49, 8.47, 28.36], [6.93, 8.14, 28.69], [5.16, 5.49, 27.71], [5.15, 13.14, 50.49], [3.54, 10.62, 49.81], [0.4, 10.61, 49.65], [2.69, 13.14, 48.19], [7.13, 13.14, 47.87], [5.15, 10.61, 47.03], [1.35, 10.62, 45.92], [3.35, 13.14, 45.1], [6.54, 13.14, 44.74], [4.04, 10.62, 43.37], [7.23, 10.62, 43.01], [1.67, 13.15, 42.22], [5.46, 13.14, 41.05], [3.44, 10.61, 40.27], [0.25, 10.62, 39.92], [2.75, 13.14, 38.54], [7.14, 13.14, 38.18], [5.12, 10.61, 37.4], [1.33, 10.62, 36.23], [3.35, 13.14, 35.45], [6.54, 13.14, 35.09], [4.04, 10.62, 33.72], [7.23, 10.62, 33.36], [1.71, 13.13, 32.5], [5.38, 13.04, 31.64], [3.25, 10.73, 30.76], [0.08, 10.71, 30.23], [2.61, 12.36, 27.87], [5.74, 13.88, 28.43], [5.13, 10.47, 27.66]], "relaxed_positions_A": [[3.79, 3.78, 7.11], [1.89, 1.88, 7.86], [7.57, 15.15, 8.6], [1.89, 1.9, 10.5], [7.58, 15.16, 11.24], [1.9, 1.9, 11.98], [3.79, 3.79, 13.9], [1.9, 1.9, 14.64], [0.0, 0.0, 15.39], [1.9, 1.9, 17.3], [0.0, 0.0, 18.05], [1.9, 1.9, 18.79], [3.79, 3.79, 20.71], [1.89, 1.9, 21.61], [0.03, 0.02, 22.19], [1.78, 2.06, 24.33], [0.12, 0.06, 24.85], [3.91, 3.81, 27.25], [3.79, 7.57, 7.11], [1.89, 5.67, 7.86], [7.57, 3.78, 8.6], [1.89, 5.69, 10.5], [7.58, 3.78, 11.24], [1.9, 5.69, 11.98], [3.79, 7.58, 13.9], [1.9, 5.69, 14.64], [0.0, 3.79, 15.39], [1.9, 5.69, 17.3], [0.0, 3.79, 18.05], [1.9, 5.69, 18.79], [3.79, 7.58, 20.71], [1.88, 5.69, 21.3], [0.01, 3.85, 22.2], [1.89, 5.72, 25.53], [7.48, 3.69, 24.84], [2.25, 6.74, 26.57], [3.79, 11.36, 7.11], [1.89, 9.46, 7.86], [7.57, 7.57, 8.6], [1.89, 9.48, 10.5], [7.58, 7.57, 11.24], [1.9, 9.48, 11.98], [3.79, 11.37, 13.9], [1.9, 9.48, 14.64], [0.0, 7.58, 15.39], [1.9, 9.48, 17.3], [0.0, 7.58, 18.05], [1.9, 9.48, 18.79], [3.79, 11.37, 20.71], [1.87, 9.45, 21.56], [0.0, 7.5, 22.2], [1.88, 9.34, 24.16], [0.05, 7.76, 25.0], [2.94, 10.27, 27.15], [3.79, 15.15, 7.11], [1.89, 13.25, 7.86], [7.57, 11.36, 8.6], [1.89, 13.27, 10.5], [7.58, 11.36, 11.24], [1.9, 13.27, 11.98], [3.79, 15.16, 13.9], [1.9, 13.27, 14.64], [0.0, 11.37, 15.39], [1.9, 13.27, 17.3], [0.0, 11.37, 18.05], [1.9, 13.27, 18.79], [3.79, 15.16, 20.71], [1.9, 13.27, 21.39], [0.02, 11.37, 22.18], [1.87, 13.26, 24.27], [7.44, 11.49, 24.72], [1.78, 13.22, 25.75], [7.58, 3.78, 7.11], [5.68, 1.88, 7.86], [3.78, 15.15, 8.6], [5.68, 1.9, 10.5], [3.79, 15.16, 11.24], [5.69, 1.9, 11.98], [7.58, 3.79, 13.9], [5.69, 1.9, 14.64], [3.79, 0.0, 15.39], [5.69, 1.9, 17.3], [3.79, 0.0, 18.05], [5.69, 1.9, 18.79], [7.58, 3.79, 20.71], [5.68, 1.86, 21.41], [3.77, -0.01, 22.2], [5.64, 1.79, 24.13], [4.02, 14.8, 24.85], [5.6, 1.8, 25.61], [7.58, 7.57, 7.11], [5.68, 5.67, 7.86], [3.78, 3.78, 8.6], [5.68, 5.69, 10.5], [3.79, 3.78, 11.24], [5.69, 5.69, 11.98], [7.58, 7.58, 13.9], [5.69, 5.69, 14.64], [3.79, 3.79, 15.39], [5.69, 5.69, 17.3], [3.79, 3.79, 18.05], [5.69, 5.69, 18.79], [7.58, 7.58, 20.71], [5.7, 5.69, 21.45], [3.77, 3.86, 22.18], [5.78, 5.73, 24.15], [3.78, 3.65, 24.72], [5.7, 5.73, 25.61], [7.58, 11.36, 7.11], [5.68, 9.46, 7.86], [3.78, 7.57, 8.6], [5.68, 9.48, 10.5], [3.79, 7.57, 11.24], [5.69, 9.48, 11.98], [7.58, 11.37, 13.9], [5.69, 9.48, 14.64], [3.79, 7.58, 15.39], [5.69, 9.48, 17.3], [3.79, 7.58, 18.05], [5.69, 9.48, 18.79], [7.58, 11.37, 20.71], [5.69, 9.5, 21.41], [3.78, 7.5, 22.18], [5.65, 9.59, 24.08], [3.86, 7.68, 24.73], [5.69, 9.58, 25.57], [7.58, 15.15, 7.11], [5.68, 13.25, 7.86], [3.78, 11.36, 8.6], [5.68, 13.27, 10.5], [3.79, 11.36, 11.24], [5.69, 13.27, 11.98], [7.58, 15.16, 13.9], [5.69, 13.27, 14.64], [3.79, 11.37, 15.39], [5.69, 13.27, 17.3], [3.79, 11.37, 18.05], [5.69, 13.27, 18.79], [7.58, 15.16, 20.71], [5.7, 13.28, 21.55], [3.76, 11.39, 22.18], [5.85, 13.35, 24.16], [3.56, 11.22, 24.72], [4.57, 12.66, 27.11], [5.14, 3.08, 50.42], [3.53, 0.55, 49.73], [0.39, 0.54, 49.57], [2.67, 3.07, 48.11], [7.12, 3.07, 47.79], [5.13, 0.55, 46.95], [1.34, 0.55, 45.84], [3.33, 3.08, 45.02], [6.53, 3.08, 44.66], [4.02, 0.55, 43.29], [7.21, 0.55, 42.93], [1.66, 3.08, 42.15], [5.45, 3.08, 40.98], [3.42, 0.55, 40.19], [0.23, 0.55, 39.84], [2.74, 3.08, 38.46], [7.13, 3.08, 38.1], [5.11, 0.54, 37.32], [1.31, 0.55, 36.15], [3.33, 3.08, 35.37], [6.53, 3.08, 35.01], [4.02, 0.55, 33.64], [7.21, 0.55, 33.28], [1.54, 3.12, 32.09], [5.37, 3.08, 31.34], [3.49, 0.13, 30.26], [0.26, 0.32, 29.91], [2.08, 4.78, 27.76], [7.38, 3.14, 28.96], [4.78, 1.93, 27.79], [5.14, 8.13, 50.42], [3.53, 5.6, 49.73], [0.39, 5.6, 49.57], [2.67, 8.13, 48.11], [7.12, 8.13, 47.79], [5.13, 5.6, 46.95], [1.34, 5.6, 45.84], [3.33, 8.13, 45.02], [6.53, 8.13, 44.66], [4.02, 5.61, 43.29], [7.21, 5.6, 42.93], [1.66, 8.14, 42.15], [5.45, 8.13, 40.98], [3.42, 5.6, 40.19], [0.23, 5.61, 39.84], [2.74, 8.13, 38.46], [7.13, 8.13, 38.1], [5.11, 5.6, 37.32], [1.31, 5.6, 36.15], [3.33, 8.13, 35.37], [6.53, 8.13, 35.01], [4.02, 5.61, 33.64], [7.21, 5.6, 33.28], [1.62, 8.2, 32.4], [5.22, 8.26, 31.36], [3.33, 5.78, 30.6], [0.09, 5.84, 30.33], [2.36, 8.5, 28.26], [6.82, 8.21, 28.65], [5.32, 5.41, 27.77], [5.14, 13.19, 50.42], [3.53, 10.66, 49.73], [0.39, 10.65, 49.57], [2.67, 13.18, 48.11], [7.12, 13.18, 47.79], [5.13, 10.65, 46.95], [1.34, 10.66, 45.84], [3.33, 13.19, 45.02], [6.53, 13.18, 44.66], [4.02, 10.66, 43.29], [7.21, 10.66, 42.93], [1.66, 13.19, 42.15], [5.45, 13.19, 40.98], [3.42, 10.66, 40.19], [0.23, 10.66, 39.84], [2.74, 13.18, 38.46], [7.13, 13.18, 38.1], [5.11, 10.65, 37.32], [1.31, 10.66, 36.15], [3.33, 13.19, 35.37], [6.53, 13.18, 35.01], [4.02, 10.66, 33.64], [7.21, 10.66, 33.28], [1.68, 13.18, 32.47], [5.31, 13.07, 31.59], [3.18, 10.74, 30.69], [0.03, 10.76, 30.19], [2.5, 12.39, 27.85], [5.69, 13.88, 28.34], [5.04, 10.54, 27.66]], "largest_force_eV_per_A": 0.078}, "notes_on_the_results": {"warnings": ["The joined cell has next to no gap in r²SCAN, so the offsets depend on how the states there are filled.", "The joined cell has rearranged, moving an atom of O in BaO₂ by 3.2 Å and an atom of Ca in Ca₂Sn by 2.1 Å, and another search could end elsewhere.", "The crystals have begun to react or mix, and the values include that. These atoms have lost at least half of their shortest bonds to their own crystal, and are bonded to the other: 2 O of BaO₂ (from O to Ca) and 1 O of BaO₂ (from O to Sn)."]}, "run_times": ["structure search with the learned potential PET-MAD and D3 (234 atoms): 687 s on 16 vCPUs (AMD EPYC).", "r²SCAN+rVV10 potentials and edges of a bulk crystal in our DFT code, 2 runs (3 to 12 atoms): 4 to 7 s each on 16 vCPUs (AMD EPYC, Intel Xeon).", "HSE06 band edges of a bulk crystal in our DFT code, 2 runs (3 to 12 atoms): 8 to 13 s each on 16 vCPUs (AMD EPYC).", "r²SCAN+rVV10 relaxation of a slab in our DFT code, 4 runs (90 to 234 atoms): 98 to 3,659 s each on 16 vCPUs (AMD EPYC).", "r²SCAN+rVV10 single point of a slab in our DFT code (234 atoms): 256 s on 60 vCPUs (Intel Xeon).", "r²SCAN+rVV10 single point of a slab in our DFT code, 2 runs (90 to 144 atoms): 55 to 110 s each on 16 vCPUs (AMD EPYC)."]}